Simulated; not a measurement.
{"series": "On GaF₃(01-12) at its fivefold site, one Ga atom takes one N₂H₄ after another", "what_changes": "their number", "about": "These values are gathered from the members' own records, and the series may have further members that aren't given here. A pair of members is compared in the methods that have both. The methods disagree on it if two put it in opposite orders, each by more than any stated margin, and it's otherwise too close to tell if one is within that margin. Signs are counted likewise. A percentage is null where the mean size is within the margin. Agreement between methods doesn't show that they're right.", "quantities": [{"quantity": "the energy to take up the last ligand, in eV", "methods_and_checks": ["A model of a step in thermal atomic layer etching. Materials and reagents are varied systematically, so this pair needn't be a known or workable etch. Each value is the energy of its equation's right side less the left, so a large positive one is a very unfavourable step. What isn't in square brackets is a gas. Each gas is the one written molecule, though some would condense or form dimers, as those of Al and Ga do strongly. Plane-wave PAW DFT, with no zero-point terms. Learned potentials proposed the structures, r²SCAN+rVV10 converged them, and any other method is a single point on those. RPBE has no dispersion term, so can put a state that dispersion binds, as it does a large adsorbed molecule, far too high. This sort of step hasn't been checked against measurements on surfaces. With two or more ligands on the atom, one search alone can miss a far lower form. "], "members": [{"member": "1", "note": "[surface] + N₂H₄ → [Ga with 1 N₂H₄].", "r²SCAN+rVV10": -2.63, "HSE06-D3(BJ)": -2.44, "rev-vdW-DF2": -2.38, "RPBE": -1.59, "ωB97M-V": -2.51}, {"member": "2", "note": "[Ga with 1 N₂H₄] + N₂H₄ → [Ga with 2 N₂H₄]. With 2 N₂H₄, 1 of the surface's own F has gone to a new site, and that state's energy includes this, on which the methods can differ much. By a learned potential, the surface with 2 N₂H₄ on its Ga atom is metastable by about 2.5 eV.", "r²SCAN+rVV10": -1.71, "HSE06-D3(BJ)": -1.3, "rev-vdW-DF2": -1.41, "RPBE": 0.0, "ωB97M-V": -1.58}], "agreement": {"margin": 0.03, "all methods but RPBE": {"on_each_member's_sign": {"agree": 2, "disagree": 0}, "on_each_pair's_order": {"agree": 1, "disagree": 0}}, "all methods": {"on_each_member's_sign": {"agree": 1, "disagree": 0, "too_close_to_tell": 1}, "on_each_pair's_order": {"agree": 1, "disagree": 0}}, "HSE06-D3(BJ) against r²SCAN+rVV10": {"on_each_member's_sign": {"agree": 2, "disagree": 0}, "on_each_pair's_order": {"agree": 1, "disagree": 0}, "mean_difference": 0.3, "mean_absolute_difference_as_percent_of_the_mean_size": 13.8, "mean_absolute_difference_in_changes_between_members_as_percent_of_their_mean_size": 23.9}, "rev-vdW-DF2 against r²SCAN+rVV10": {"on_each_member's_sign": {"agree": 2, "disagree": 0}, "on_each_pair's_order": {"agree": 1, "disagree": 0}, "mean_difference": 0.275, "mean_absolute_difference_as_percent_of_the_mean_size": 12.7, "mean_absolute_difference_in_changes_between_members_as_percent_of_their_mean_size": 5.4}, "ωB97M-V against r²SCAN+rVV10": {"on_each_member's_sign": {"agree": 2, "disagree": 0}, "on_each_pair's_order": {"agree": 1, "disagree": 0}, "mean_difference": 0.125, "mean_absolute_difference_as_percent_of_the_mean_size": 5.8, "mean_absolute_difference_in_changes_between_members_as_percent_of_their_mean_size": 1.1}, "RPBE against r²SCAN+rVV10": {"on_each_member's_sign": {"agree": 1, "disagree": 0, "too_close_to_tell": 1}, "on_each_pair's_order": {"agree": 1, "disagree": 0}, "mean_difference": 1.38, "mean_absolute_difference_as_percent_of_the_mean_size": 63.4, "mean_absolute_difference_in_changes_between_members_as_percent_of_their_mean_size": 72.8}}}, {"quantity": "the energy for the atom to leave with its ligands, in eV", "methods_and_checks": ["A model of a step in thermal atomic layer etching. Materials and reagents are varied systematically, so this pair needn't be a known or workable etch. Each value is the energy of its equation's right side less the left, so a large positive one is a very unfavourable step. What isn't in square brackets is a gas. Each gas is the one written molecule, though some would condense or form dimers, as those of Al and Ga do strongly. Plane-wave PAW DFT, with no zero-point terms. Learned potentials proposed the structures, r²SCAN+rVV10 converged them, and any other method is a single point on those. RPBE has no dispersion term, so can put a state that dispersion binds, as it does a large adsorbed molecule, far too high. This sort of step hasn't been checked against measurements on surfaces. With two or more ligands on the atom, one search alone can miss a far lower form. "], "members": [{"member": "1", "note": "[Ga with 1 N₂H₄] → [vacancy] + GaF₃(N₂H₄). In r²SCAN+rVV10 the vacancy can heal by 1.1 eV.", "r²SCAN+rVV10": 5.59, "HSE06-D3(BJ)": 4.99, "rev-vdW-DF2": 4.53, "RPBE": 2.59, "ωB97M-V": 5.35}, {"member": "2", "note": "[Ga with 2 N₂H₄] → [vacancy] + GaF₃(N₂H₄)₂. With 2 N₂H₄, 1 of the surface's own F has gone to a new site, and that state's energy includes this, on which the methods can differ much. By a learned potential, the surface with 2 N₂H₄ on its Ga atom is metastable by about 2.5 eV. In r²SCAN+rVV10 the vacancy can heal by 1.1 eV.", "r²SCAN+rVV10": 6.15, "HSE06-D3(BJ)": 5.33, "rev-vdW-DF2": 4.97, "RPBE": 1.95, "ωB97M-V": 5.9}], "agreement": {"margin": 0.03, "all methods but RPBE": {"on_each_member's_sign": {"agree": 2, "disagree": 0}, "on_each_pair's_order": {"agree": 1, "disagree": 0}}, "all methods": {"on_each_member's_sign": {"agree": 2, "disagree": 0}, "on_each_pair's_order": {"agree": 0, "disagree": 1}}, "HSE06-D3(BJ) against r²SCAN+rVV10": {"on_each_member's_sign": {"agree": 2, "disagree": 0}, "on_each_pair's_order": {"agree": 1, "disagree": 0}, "mean_difference": -0.71, "mean_absolute_difference_as_percent_of_the_mean_size": 12.1, "mean_absolute_difference_in_changes_between_members_as_percent_of_their_mean_size": 39.3}, "rev-vdW-DF2 against r²SCAN+rVV10": {"on_each_member's_sign": {"agree": 2, "disagree": 0}, "on_each_pair's_order": {"agree": 1, "disagree": 0}, "mean_difference": -1.12, "mean_absolute_difference_as_percent_of_the_mean_size": 19.1, "mean_absolute_difference_in_changes_between_members_as_percent_of_their_mean_size": 21.4}, "ωB97M-V against r²SCAN+rVV10": {"on_each_member's_sign": {"agree": 2, "disagree": 0}, "on_each_pair's_order": {"agree": 1, "disagree": 0}, "mean_difference": -0.245, "mean_absolute_difference_as_percent_of_the_mean_size": 4.2, "mean_absolute_difference_in_changes_between_members_as_percent_of_their_mean_size": 1.8}, "RPBE against r²SCAN+rVV10": {"on_each_member's_sign": {"agree": 2, "disagree": 0}, "on_each_pair's_order": {"agree": 0, "disagree": 1}, "mean_difference": -3.6, "mean_absolute_difference_as_percent_of_the_mean_size": 61.3, "mean_absolute_difference_in_changes_between_members_as_percent_of_their_mean_size": 214.3}}}, {"quantity": "the energy of the whole removal from this site, in eV", "methods_and_checks": ["A model of a step in thermal atomic layer etching. Materials and reagents are varied systematically, so this pair needn't be a known or workable etch. Each value is the energy of its equation's right side less the left, so a large positive one is a very unfavourable step. What isn't in square brackets is a gas. Each gas is the one written molecule, though some would condense or form dimers, as those of Al and Ga do strongly. Plane-wave PAW DFT, with no zero-point terms. Learned potentials proposed the structures, r²SCAN+rVV10 converged them, and any other method is a single point on those. RPBE has no dispersion term, so can put a state that dispersion binds, as it does a large adsorbed molecule, far too high. This sort of step hasn't been checked against measurements on surfaces. With two or more ligands on the atom, one search alone can miss a far lower form. "], "members": [{"member": "1", "note": "[surface] + N₂H₄ → [vacancy] + GaF₃(N₂H₄). In r²SCAN+rVV10 the vacancy can heal by 1.1 eV.", "r²SCAN+rVV10": 2.96, "HSE06-D3(BJ)": 2.55, "rev-vdW-DF2": 2.14, "RPBE": 0.99, "ωB97M-V": 2.84}, {"member": "2", "note": "[surface] + 2 N₂H₄ → [vacancy] + GaF₃(N₂H₄)₂. In r²SCAN+rVV10 the vacancy can heal by 1.1 eV.", "r²SCAN+rVV10": 1.8, "HSE06-D3(BJ)": 1.59, "rev-vdW-DF2": 1.17, "RPBE": 0.36, "ωB97M-V": 1.81}], "agreement": {"margin": 0.03, "all methods but RPBE": {"on_each_member's_sign": {"agree": 2, "disagree": 0}, "on_each_pair's_order": {"agree": 1, "disagree": 0}}, "all methods": {"on_each_member's_sign": {"agree": 2, "disagree": 0}, "on_each_pair's_order": {"agree": 1, "disagree": 0}}, "HSE06-D3(BJ) against r²SCAN+rVV10": {"on_each_member's_sign": {"agree": 2, "disagree": 0}, "on_each_pair's_order": {"agree": 1, "disagree": 0}, "mean_difference": -0.31, "mean_absolute_difference_as_percent_of_the_mean_size": 13.0, "mean_absolute_difference_in_changes_between_members_as_percent_of_their_mean_size": 17.2}, "rev-vdW-DF2 against r²SCAN+rVV10": {"on_each_member's_sign": {"agree": 2, "disagree": 0}, "on_each_pair's_order": {"agree": 1, "disagree": 0}, "mean_difference": -0.725, "mean_absolute_difference_as_percent_of_the_mean_size": 30.5, "mean_absolute_difference_in_changes_between_members_as_percent_of_their_mean_size": 16.4}, "ωB97M-V against r²SCAN+rVV10": {"on_each_member's_sign": {"agree": 2, "disagree": 0}, "on_each_pair's_order": {"agree": 1, "disagree": 0}, "mean_difference": -0.055, "mean_absolute_difference_as_percent_of_the_mean_size": 2.7, "mean_absolute_difference_in_changes_between_members_as_percent_of_their_mean_size": 11.2}, "RPBE against r²SCAN+rVV10": {"on_each_member's_sign": {"agree": 2, "disagree": 0}, "on_each_pair's_order": {"agree": 1, "disagree": 0}, "mean_difference": -1.71, "mean_absolute_difference_as_percent_of_the_mean_size": 71.6, "mean_absolute_difference_in_changes_between_members_as_percent_of_their_mean_size": 45.7}}}, {"quantity": "the energy of the whole removal from the bulk crystal, in eV", "methods_and_checks": ["A model of a step in thermal atomic layer etching. Materials and reagents are varied systematically, so this pair needn't be a known or workable etch. Each value is the energy of its equation's right side less the left, so a large positive one is a very unfavourable step. What isn't in square brackets is a gas. Each gas is the one written molecule, though some would condense or form dimers, as those of Al and Ga do strongly. Plane-wave PAW DFT, with no zero-point terms. Learned potentials proposed the structures, r²SCAN+rVV10 converged them, and any other method is a single point on those. RPBE has no dispersion term, so can put a state that dispersion binds, as it does a large adsorbed molecule, far too high. This sort of step hasn't been checked against measurements on surfaces. With two or more ligands on the atom, one search alone can miss a far lower form. "], "members": [{"member": "1", "note": "[Ga's share of the crystal] + N₂H₄ → GaF₃(N₂H₄).", "r²SCAN+rVV10": 1.13, "HSE06-D3(BJ)": 0.84, "rev-vdW-DF2": 0.63, "RPBE": -0.15, "ωB97M-V": 1.05}, {"member": "2", "note": "[Ga's share of the crystal] + 2 N₂H₄ → GaF₃(N₂H₄)₂.", "r²SCAN+rVV10": -0.03, "HSE06-D3(BJ)": -0.11, "rev-vdW-DF2": -0.35, "RPBE": -0.78, "ωB97M-V": 0.02}], "agreement": {"margin": 0.03, "all methods but RPBE": {"on_each_member's_sign": {"agree": 1, "disagree": 0, "too_close_to_tell": 1}, "on_each_pair's_order": {"agree": 1, "disagree": 0}}, "all methods": {"on_each_member's_sign": {"agree": 0, "disagree": 1, "too_close_to_tell": 1}, "on_each_pair's_order": {"agree": 1, "disagree": 0}}, "HSE06-D3(BJ) against r²SCAN+rVV10": {"on_each_member's_sign": {"agree": 1, "disagree": 0, "too_close_to_tell": 1}, "on_each_pair's_order": {"agree": 1, "disagree": 0}, "mean_difference": -0.185, "mean_absolute_difference_as_percent_of_the_mean_size": 31.9, "mean_absolute_difference_in_changes_between_members_as_percent_of_their_mean_size": 18.1}, "rev-vdW-DF2 against r²SCAN+rVV10": {"on_each_member's_sign": {"agree": 1, "disagree": 0, "too_close_to_tell": 1}, "on_each_pair's_order": {"agree": 1, "disagree": 0}, "mean_difference": -0.41, "mean_absolute_difference_as_percent_of_the_mean_size": 70.7, "mean_absolute_difference_in_changes_between_members_as_percent_of_their_mean_size": 15.5}, "ωB97M-V against r²SCAN+rVV10": {"on_each_member's_sign": {"agree": 1, "disagree": 0, "too_close_to_tell": 1}, "on_each_pair's_order": {"agree": 1, "disagree": 0}, "mean_difference": -0.015, "mean_absolute_difference_as_percent_of_the_mean_size": 11.2, "mean_absolute_difference_in_changes_between_members_as_percent_of_their_mean_size": 11.2}, "RPBE against r²SCAN+rVV10": {"on_each_member's_sign": {"agree": 0, "disagree": 1, "too_close_to_tell": 1}, "on_each_pair's_order": {"agree": 1, "disagree": 0}, "mean_difference": -1.01, "mean_absolute_difference_as_percent_of_the_mean_size": 175.0, "mean_absolute_difference_in_changes_between_members_as_percent_of_their_mean_size": 45.7}}}]}